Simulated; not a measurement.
{"reaction": "SiH2Cl2 + HBr → SiHBrCl2 + H2", "what": "Protolysis in the gas: the Br of HBr takes the place of H on Si, and that leaves with its H.", "about": "One reaction of two uncharged molecules in the gas. The first is a precursor for atomic layer or chemical vapour deposition, a fragment of one or the product of its earlier exchanges, and the other a co-reactant, etchant, by-product or radical that it may meet. Such reactions run where doses overlap, and are only analogues of those on a surface. The reaction was listed by rule, so the same pair may react faster in another way, and its molecules may never have been made. Each is taken as a monomer, though some, such as BH3 and many of Al's, dimerise. Formulas show which atoms are joined, and no multiple bonds.", "method": {"program": "PySCF 2.15.1, in Gaussian basis sets with density fitting. Elements beyond Kr have scalar-relativistic core potentials, and lighter ones no relativity.", "search": "The learned potential OrbMol-v2 searched each molecule's shapes, conformers and spins. It sought the path from random guesses with the bonds half made, and by drawing the free molecules together, and followed each saddle down on both sides. Isomers of one complex are taken to interconvert freely.", "structures": "The lowest few forms of each molecule and the lowest path's saddles were relaxed in ωB97X-D3(BJ), in def2-TZVP with def2-SVP on C and H. So were that path's intermediates, and the reactants' complex and the deepest one where the potential binds them by over 34 kJ/mol, in one whole spin. That functional also gave the harmonic vibrations (by finite differences), the dipoles, the Mayer bond orders and the Hirshfeld charges, whose free atoms are spherical, spin-restricted Hartree–Fock ones.", "energies": "Single points on those structures in def2-TZVPD, with no counterpoise correction. ωB97M-V is the main method, and each molecule has the spin that is lowest in it. Open shells are unrestricted, and so is a singlet saddle, pair's complex or molecule with a partly filled d shell, where ωB97X-D3(BJ) finds that lower. Those states were tested for stability only in that functional, from which the others start. The d⁰ molecules of Cr, Ru and Os were tested too, unless a doubt says otherwise, but are taken as open shells only where all four functionals prefer that by 8 kJ/mol or more, since exact exchange favours it. Other singlet molecules are restricted and untested. r²SCAN has no exact exchange, and usually puts barriers too low. Spin–orbit coupling is left out, but for the levels of free O, OH and halogen atoms, which are from separate first-order PBE0 runs in our DFT code.", "CCSD(T)": "On restricted Hartree–Fock orbitals with a frozen core, in def2-TZVPP, plus MP2's change on going to def2-QZVPP. It isn't extrapolated to a complete basis. Transition metals' outer s and p shells, and the d shells of Ga to Br and In to I, are correlated in these valence bases with no counterpoise correction, which overbinds their saddles and complexes (by up to 26 kJ/mol, or 39%, in a few tests in MP2).", "thermal_terms": "Ideal gases at 1 bar, of rigid rotors with unscaled harmonic vibrations, each in one conformer. The entropy of modes under about 100 cm⁻¹ is damped by Grimme's formula. All the methods share these terms.", "rates": "Transition-state theory from the free reactants over each saddle, with Eckart's tunnelling. That is in series with their meeting, as hard spheres 5 Å across, and with the products' parting, by detailed balance with such a meeting (or for a single product, with its falling apart at kT/h). They're forward rates, in the limit of high pressure, with any complex in a steady state. An error of 10 kJ/mol changes one eightfold at 300 °C. The shared entropies' error can be tenfold too, and isn't in the spread."}, "known_errors": ["Against measurements on small molecules, ωB97M-V missed three of our five marks. Its reaction enthalpies are off by 7 kJ/mol on average (8%) in 27 cases with no transition metal, which passed, and by 20 (24%) in 14 with one, which missed. Its 16 rates of abstraction are off threefold on average, which passed. Its 12 other rates are off twentyfold, and their changes between like cases by 106%, which missed. The worst are its only two of transition metals: Ti(NMe2)4 with NH3 is ten million times too slow, for no known reason, and Fe(CO)4 with H2, which changes spin, 20,000 times too fast. Its 20 activation energies are off by 7 kJ/mol (42%), which missed. In that order CCSD(T), which lacks that Ti case, is off by 6%, 16%, elevenfold, eightfold and 21%. Four more cases have no calculated rate. Nearly all the rates are of silanes and germanes, and none is of Mo, W, Ru, Rh or Ir, nor of an exchange between centres, a silylation, an addition to an oxo or a transfer of O.", "In 47 random cases with a rate, most of them small, a separate search from other random starts gave one over ten times higher in 1 (2%), by 300,000 times, and over ten times lower in 2.", "DFT refines only the potential's lowest saddle for a stage, unless that fails. "], "molecules": {"SiH2Cl2": {"spin": "singlet", "reacting_bonds": ["Si–H 1.47 Å, order 0.94"], "charges_e": ["Si +0.35"], "dipole_D": 1.23, "symmetry_number": 2}, "HBr": {"spin": "singlet", "reacting_bonds": ["H–Br 1.42 Å, order 0.99"], "dipole_D": 0.95, "symmetry_number": 1}, "SiHBrCl2": {"spin": "singlet", "reacting_bonds": ["Si–Br 2.19 Å, order 1.21"], "charges_e": ["Si +0.33"], "dipole_D": 0.79, "symmetry_number": 1}, "H2": {"spin": "singlet", "reacting_bonds": ["H–H 0.76 Å, order 1.00"], "dipole_D": 0.0, "symmetry_number": 2}}, "reaction_enthalpy_at_298_K_kJ_mol": {"ωB97M-V": -75.3, "PW6B95-D3(BJ)": -77.4, "PBE0-D3(BJ)": -76.0, "r²SCAN-D4": -80.9, "CCSD(T)": -74.0, "range": "6.9 kJ/mol, 9% of their mean size", "signs": "agree"}, "of_which_zero_point_kJ_mol": -7.8, "reaction_entropy_at_298_K_J_mol_K": -20.2, "ωB97M-V_reaction_free_energy_at_1_bar_kJ_mol": {"100 °C": -67.8, "200 °C": -66.1, "300 °C": -64.7, "400 °C": -63.4}, "paths": [{"whole_spin": "singlet", "tries": 192, "path": "The lowest found. A lower one may exist.", "stages": [{"saddle_between": "the reactants' complex and the products' complex, by descents in DFT", "imaginary_mode_cm-1": "822i", "enthalpy_over_the_free_reactants_at_298_K_kJ_mol": {"ωB97M-V": 151.9, "PW6B95-D3(BJ)": 141.4, "PBE0-D3(BJ)": 130.5, "r²SCAN-D4": 127.6, "CCSD(T)": 159.4, "range": "31.8 kJ/mol, 22% of their mean size", "signs": "agree"}, "of_which_zero_point_kJ_mol": 2.3, "entropy_at_298_K_J_mol_K": -132.7, "parting": ["Si–H 1.68 Å, order 0.44", "H–Br 1.84 Å, order 0.28"], "forming": ["Si–Br 2.61 Å, order 0.64", "H–H 0.92 Å, order 0.44"], "other_bonds_between_the_two": ["Si–H 1.79 Å, order 0.23"], "charge_on_the_first_reactants_atoms_e": 0.15, "structure_Å": "Cl 0.00 0.00 0.00; Si 1.98 0.32 0.19; H 2.87 -0.65 0.82; H 2.29 1.96 0.06; Cl 2.68 0.30 -1.76; Br 1.71 1.25 2.62; H 2.13 1.93 0.96"}]}], "rates": {"°C": [100, 200, 300, 400], "log10_rate_constant_cm3_per_molecule_and_s": {"ωB97M-V": [-34.4, -29.8, -26.8, -24.7], "PW6B95-D3(BJ)": [-33.0, -28.7, -25.9, -23.8], "PBE0-D3(BJ)": [-31.4, -27.5, -24.9, -23.0], "r²SCAN-D4": [-31.0, -27.2, -24.6, -22.8], "CCSD(T)": [-35.5, -30.7, -27.5, -25.2], "range": [4.5, 3.5, 2.9, 2.4]}, "ωB97M-V_log10_chance_per_collision": [-24.9, -20.4, -17.4, -15.3], "ωB97M-V_limited_at_300_°C_by": "a saddle", "ωB97M-V_tunnelling_factor_at_the_highest_saddle": [1.6, 1.3, 1.2, 1.1]}, "run_times": ["search over shapes, conformers and spins, with the learned potential OrbMol-v2, 4 runs (2 to 5 atoms): 12 to 14 s each on 4 vCPUs (AMD EPYC, Intel Xeon).", "ωB97X-D3(BJ) relaxations and vibrations, and single points in four functionals, in PySCF, 3 runs (2 to 5 atoms): 8 to 66 s each on 4 vCPUs (AMD EPYC).", "ωB97X-D3(BJ) relaxations and vibrations, and single points in four functionals, in PySCF (5 atoms): 123 s on 8 vCPUs (AMD EPYC).", "search for a reaction's path, with the learned potential OrbMol-v2, 2 runs (7 atoms): 98 to 240 s each on 16 vCPUs (AMD EPYC).", "ωB97X-D3(BJ) saddle search and vibrations, and single points in four functionals, in PySCF (7 atoms): 578 s on 8 vCPUs (AMD EPYC).", "CCSD(T) in a triple-zeta basis, and MP2 in that and a quadruple-zeta one, in PySCF, 2 runs (5 to 7 atoms): 159 to 308 s each on 8 vCPUs (AMD EPYC, Intel Xeon).", "CCSD(T) in a triple-zeta basis, and MP2 in that and a quadruple-zeta one, in PySCF, 3 runs (2 to 5 atoms): 4 to 63 s each on 4 vCPUs (AMD EPYC)."]}